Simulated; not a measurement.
{"series": "Adsorption of the compounds SiX4 on Si₀.₅Ge₀.₅(100)-(2×1), with one Cl on each dimer atom", "what_changes": "the ligands", "about": "These values are gathered from the members' own records, and the series may have further members that aren't given here. A pair of members is compared in the methods that have both. The methods disagree on it if two put it in opposite orders, each by more than any stated margin, and it's otherwise too close to tell if one is within that margin. Signs are counted likewise. A percentage is null where the mean size is within the margin. Agreement between methods doesn't show that they're right.", "quantities": [{"quantity": "adsorption energy, in eV", "methods_and_checks": ["Plane-wave PAW DFT, with one adsorbate in a periodic slab's cell. A learned potential proposed the poses, r²SCAN+rVV10 relaxed the best, and the other functionals took its lowest structure, which they relaxed again on metals and left as it was elsewhere, so another form may be lower in them. Each value is for the lowest structure found in which the adsorbate stays whole, counted from the clean slab and the free adsorbate, and is negative for binding. A member that reacted in every start, or in effect in its lowest structure, is missing. Reactions weren't searched for and no barrier was calculated, so a member with no remark on a lower product may be only metastable too. Members can also differ in their cell, as each one's coverage shows, and unlike surfaces in their slab's thickness and in how fully they're ended."], "members": [{"member": "SiH4", "note": "0.8 per nm²; no bond to the surface; its class is unchecked against measurements", "r²SCAN+rVV10": -0.14, "rev-vdW-DF2": -0.13, "RPBE-D3": -0.13, "HSE06-D3": -0.18, "ωB97M-V": -0.16}, {"member": "SiF4", "note": "0.8 per nm²; no bond to the surface; its class is unchecked against measurements", "r²SCAN+rVV10": -0.19, "rev-vdW-DF2": -0.14, "RPBE-D3": -0.14, "HSE06-D3": -0.19, "ωB97M-V": -0.18}, {"member": "SiCl4", "note": "0.8 per nm²; no bond to the surface; its class is unchecked against measurements", "r²SCAN+rVV10": -0.29, "rev-vdW-DF2": -0.26, "RPBE-D3": -0.26, "HSE06-D3": -0.36, "ωB97M-V": -0.32}, {"member": "SiMe4", "note": "0.8 per nm²; no bond to the surface; its class is unchecked against measurements", "r²SCAN+rVV10": -0.29, "rev-vdW-DF2": -0.26, "RPBE-D3": -0.29, "HSE06-D3": -0.33, "ωB97M-V": -0.32}, {"member": "Si(OEt)4", "note": "0.8 per nm²; no bond to the surface; its class is unchecked against measurements", "r²SCAN+rVV10": -0.61, "rev-vdW-DF2": -0.56, "RPBE-D3": -0.56, "HSE06-D3": -0.64, "ωB97M-V": -0.66}], "agreement": {"margin": 0.05, "all methods": {"on_each_member's_sign": {"agree": 5, "disagree": 0}, "on_each_pair's_order": {"agree": 8, "disagree": 0, "too_close_to_tell": 2}}, "rev-vdW-DF2 against r²SCAN+rVV10": {"on_each_member's_sign": {"agree": 5, "disagree": 0}, "on_each_pair's_order": {"agree": 8, "disagree": 0, "too_close_to_tell": 2}, "mean_difference": 0.034, "mean_absolute_difference_as_percent_of_the_mean_size": 11.2, "mean_absolute_difference_in_changes_between_members_as_percent_of_their_mean_size": 9.6}, "RPBE-D3 against r²SCAN+rVV10": {"on_each_member's_sign": {"agree": 5, "disagree": 0}, "on_each_pair's_order": {"agree": 8, "disagree": 0, "too_close_to_tell": 2}, "mean_difference": 0.028, "mean_absolute_difference_as_percent_of_the_mean_size": 9.2, "mean_absolute_difference_in_changes_between_members_as_percent_of_their_mean_size": 13.5}, "HSE06-D3 against r²SCAN+rVV10": {"on_each_member's_sign": {"agree": 5, "disagree": 0}, "on_each_pair's_order": {"agree": 8, "disagree": 0, "too_close_to_tell": 2}, "mean_difference": -0.036, "mean_absolute_difference_as_percent_of_the_mean_size": 11.8, "mean_absolute_difference_in_changes_between_members_as_percent_of_their_mean_size": 14.4}, "ωB97M-V against r²SCAN+rVV10": {"on_each_member's_sign": {"agree": 5, "disagree": 0}, "on_each_pair's_order": {"agree": 8, "disagree": 0, "too_close_to_tell": 2}, "mean_difference": -0.024, "mean_absolute_difference_as_percent_of_the_mean_size": 9.2, "mean_absolute_difference_in_changes_between_members_as_percent_of_their_mean_size": 12.5}}}]}